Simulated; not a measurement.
{"formula": "NbAt4", "space_group": "C2/m", "property": "Bader charges", "method": {"name": "r²SCAN+rVV10, with Bader's analysis of the density", "program": "our DFT code", "known_error": "In our tests on over 100 crystals, our DFT code's and VASP's mean charges of an element differed by 0.01 e in the median, and by about 0.3 e at most, in perchlorates, where our DFT code's match a calculation with all the electrons."}, "notes": ["Sites are numbered by element in the order of the structure's list, and are given only where an element's atoms differ by 0.05 e or more.", "A Bader charge is not an oxidation state: in a salt it's usually smaller, and in an alloy it also counts how the atoms share the space.", "Our own script averages the atoms' charges, and gives any maximum of the density on a bond between two like atoms of a non-metal or metalloid to those atoms.", "The values leave out spin–orbit coupling.", "The remaining notes are on the crystal's structure and ground state.", "Nearly all the compounds of At from which the hull is built are copies of like elements' compounds, so a missing competing phase is likelier than usual.", "Spin–orbit coupling, left out unless a result names it, is strong in At. In our r²SCAN tests it raised four astatides' formation energies by 0.2 eV per At atom, lowered KAtF₄'s by as much, and narrowed the astatides' gaps by up to 0.9 eV.", "With spin–orbit coupling a gap in r²SCAN+rVV10 is usually too narrow, so it needn't be nearer the real one than the gap without."], "caution": "The crystal's structure or ground state is in some doubt; see the notes after the results.", "structure": {"cell": {"a": 13.57, "b": 7.932, "c": 9.636, "beta": 131.51}, "sites": [["Nb", "4g", 0, 0.209, 0], ["At", "4i", 0.2243, 0, 0.1761], ["At", "4i", 0.3073, 0, 0.8461], ["At", "8j", 0.0388, 0.2444, 0.324]], "relaxed_in": "r²SCAN+rVV10", "starting_structure": "a guess, made by putting other elements into another crystal's structure, with its cell estimated from like compounds, by learned potentials and a fit to DFT's volumes"}, "values": {"mean_charges_e": {"Nb": 1.36, "At": -0.34}, "charges_of_unlike_sites_e": {"At1": -0.27, "At2": -0.37, "At3": -0.35}, "mean_basin_volumes_Å3": {"Nb": 16.4, "At": 44.5}}, "ground_state": {"method": "r²SCAN+rVV10", "program": "our DFT code", "energy_above_hull_meV_per_atom": 0, "magnetic_order": "none"}, "notes_on_the_results": {"notes": ["The remaining notes are on the crystal's structure and ground state.", "One compound that might be among its lowest competing phases, Nb₆At₁₁ (structure by analogy, space group Pccn, with 68 atoms in its primitive cell), went uncalculated, so the energy above the hull may be too low.", "In r²SCAN+rVV10, a gap as narrow as this crystal's is often half the real one, or less.", "Spin–orbit coupling takes the ground state's density of states at the Fermi level from 0.00 to 0.56 per eV per atom."]}, "run_times": {"this_property": ["Our DFT code, r²SCAN+rVV10 single point with Bader charges (10 atoms, 100 k-points): 16 s on 16 vCPUs (Intel Xeon)."]}}